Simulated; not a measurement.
{"series": "Cd in silicides, between the sites", "what_changes": "the host", "about": "These values are gathered from the members' own records, and the series may have further members that aren't given here. A pair of members is compared in the methods that have both. The methods disagree on it if two put it in opposite orders, each by more than any stated margin, and it's otherwise too close to tell if one is within that margin. Signs are counted likewise. A percentage is null where the mean size is within the margin. Agreement between methods doesn't show that they're right.", "quantities": [{"quantity": "the solution energy from the guest's element, in eV", "methods_and_checks": [{"for": ["C49 TiSi₂", "TiSi", "TiSi₂", "Ti₅Si₃", "CoSi₂", "NiSi", "NiSi₂", "Ni₂Si", "Ni₃Si", "ZrSi₂", "NbSi₂", "MoSi₂", "Mo₃Si", "CsCl-type RuSi", "RhSi", "Pd₂Si", "TaSi₂", "WSi₂", "IrSi"], "about": "Calculated in the DFT code at 0 K, at r²SCAN's structures, which began from a learned potential's search. The other methods are single points. These solution energies haven't been checked against measurements."}, {"for": ["VSi₂", "CoSi"], "about": "The other methods are single points. These solution energies haven't been checked against measurements."}], "members": [{"member": "C49 TiSi₂", "note": "In its lowest form the guest has taken a host atom's site, and pushed that atom out.", "r²SCAN": 5.69, "PBEsol": 5.66, "RPBE": 5.47, "optB86b-vdW": 5.54}, {"member": "TiSi", "note": "In its lowest form the guest has taken a host atom's site, and pushed that atom out.", "r²SCAN": 5.88, "PBEsol": 5.59, "RPBE": 5.57, "optB86b-vdW": 5.59}, {"member": "TiSi₂", "note": "In its lowest form the guest has taken a host atom's site, and pushed that atom out.", "r²SCAN": 4.36, "PBEsol": 4.5, "RPBE": 4.34, "optB86b-vdW": 4.27}, {"member": "Ti₅Si₃", "note": "In its lowest form the guest has taken a host atom's site, and pushed that atom out.", "r²SCAN": 2.52, "PBEsol": 2.27, "RPBE": 2.43, "optB86b-vdW": 2.23}, {"member": "VSi₂"}, {"member": "CoSi"}, {"member": "CoSi₂", "note": "In its lowest form the guest has taken a host atom's site, and pushed that atom out.", "r²SCAN": 3.34, "PBEsol": 3.1, "RPBE": 3.26, "optB86b-vdW": 3.27}, {"member": "NiSi", "note": "In its lowest form the guest has taken a host atom's site, and pushed that atom out.", "r²SCAN": 3.56, "PBEsol": 3.47, "RPBE": 3.37, "optB86b-vdW": 3.39}, {"member": "NiSi₂", "note": "In its lowest form the guest has taken a host atom's site, and pushed that atom out.", "r²SCAN": 5.13, "PBEsol": 4.49, "RPBE": 4.35, "optB86b-vdW": 4.41}, {"member": "Ni₂Si", "note": "In its lowest form the guest has taken a host atom's site, and pushed that atom out. Its own record lists a doubt.", "r²SCAN": 5.29, "PBEsol": 5.34, "RPBE": 4.81, "optB86b-vdW": 4.96}, {"member": "Ni₃Si", "note": "In its lowest form the guest has taken a host atom's site, and pushed that atom out.", "r²SCAN": 5.4, "PBEsol": 5.21, "RPBE": 4.75, "optB86b-vdW": 4.81}, {"member": "ZrSi₂", "note": "In its lowest form the guest has taken a host atom's site, and pushed that atom out.", "r²SCAN": 3.81, "PBEsol": 3.73, "RPBE": 3.83, "optB86b-vdW": 3.83}, {"member": "NbSi₂", "note": "In its lowest form the guest has taken a host atom's site, and pushed that atom out.", "r²SCAN": 5.3, "PBEsol": 5.34, "RPBE": 5.32, "optB86b-vdW": 5.15}, {"member": "MoSi₂", "note": "In its lowest form the guest has taken a host atom's site, and pushed that atom out. A structure with a host atom further away lies about 0.2 eV lower, and isn't counted. Its own record lists a doubt.", "r²SCAN": 7.32, "PBEsol": 7.22, "RPBE": 7.14, "optB86b-vdW": 6.94}, {"member": "Mo₃Si", "note": "In its lowest form the guest has taken a host atom's site, and pushed that atom out.", "r²SCAN": 8.38, "PBEsol": 8.17, "RPBE": 7.88, "optB86b-vdW": 7.88}, {"member": "CsCl-type RuSi", "note": "In its lowest form the guest has taken a host atom's site, and pushed that atom out.", "r²SCAN": 8.13, "PBEsol": 8.09, "RPBE": 7.6, "optB86b-vdW": 7.54}, {"member": "RhSi", "note": "In its lowest form the guest has taken a host atom's site, and pushed that atom out.", "r²SCAN": 4.09, "PBEsol": 4.23, "RPBE": 3.94, "optB86b-vdW": 3.93}, {"member": "Pd₂Si", "r²SCAN": 0.64, "PBEsol": 0.87, "RPBE": 0.66, "optB86b-vdW": 0.77}, {"member": "TaSi₂", "note": "In its lowest form the guest has taken a host atom's site, and pushed that atom out.", "r²SCAN": 6.23, "PBEsol": 6.13, "RPBE": 6.1, "optB86b-vdW": 5.94}, {"member": "WSi₂", "note": "In its lowest form the guest has taken a host atom's site, and pushed that atom out. A structure with a host atom further away lies about 0.3 eV lower, and isn't counted. Its own record lists a doubt.", "r²SCAN": 8.26, "PBEsol": 8.08, "RPBE": 8.02, "optB86b-vdW": 7.81}, {"member": "IrSi", "note": "In its lowest form the guest has taken a host atom's site, and pushed that atom out.", "r²SCAN": 3.51, "PBEsol": 3.55, "RPBE": 3.35, "optB86b-vdW": 3.22}]}, {"quantity": "the migration barrier as an interstitial, along the easiest direction, in eV", "methods_and_checks": [{"for": ["C49 TiSi₂", "TiSi", "TiSi₂", "Ti₅Si₃", "CoSi₂", "NiSi", "NiSi₂", "Ni₂Si", "Ni₃Si", "ZrSi₂", "NbSi₂", "MoSi₂", "Mo₃Si", "CsCl-type RuSi", "RhSi", "Pd₂Si", "TaSi₂", "WSi₂", "IrSi"], "about": "Calculated in the DFT code at 0 K, at r²SCAN's structures, which began from a learned potential's search. The other methods are single points. Interstitials' barriers in compounds haven't been checked against measurements."}, {"for": ["VSi₂", "CoSi"], "about": "The other methods are single points. Interstitials' barriers in compounds haven't been checked against measurements."}], "members": [{"member": "C49 TiSi₂", "note": "In its lowest form the guest has taken a host atom's site, and pushed that atom out.", "r²SCAN": 1.37, "PBEsol": 1.34, "RPBE": 1.31, "optB86b-vdW": 1.31}, {"member": "TiSi", "note": "In its lowest form the guest has taken a host atom's site, and pushed that atom out.", "r²SCAN": 2.37, "PBEsol": 2.31, "RPBE": 2.18, "optB86b-vdW": 2.2}, {"member": "TiSi₂", "note": "In its lowest form the guest has taken a host atom's site, and pushed that atom out.", "r²SCAN": 0.93, "PBEsol": 0.86, "RPBE": 0.93, "optB86b-vdW": 0.85}, {"member": "Ti₅Si₃", "note": "In its lowest form the guest has taken a host atom's site, and pushed that atom out. Its own record lists a doubt.", "r²SCAN": 1.2, "PBEsol": 1.24, "RPBE": 1.33, "optB86b-vdW": 1.24}, {"member": "VSi₂"}, {"member": "CoSi"}, {"member": "CoSi₂", "note": "In its lowest form the guest has taken a host atom's site, and pushed that atom out.", "r²SCAN": 2.82, "PBEsol": 2.78, "RPBE": 2.46, "optB86b-vdW": 2.53}, {"member": "NiSi", "note": "In its lowest form the guest has taken a host atom's site, and pushed that atom out.", "r²SCAN": 2.15, "PBEsol": 2.22, "RPBE": 1.96, "optB86b-vdW": 2.11}, {"member": "NiSi₂", "note": "In its lowest form the guest has taken a host atom's site, and pushed that atom out.", "r²SCAN": 1.92, "PBEsol": 1.75, "RPBE": 1.67, "optB86b-vdW": 1.69}, {"member": "Ni₂Si", "note": "In its lowest form the guest has taken a host atom's site, and pushed that atom out. Its own record lists a doubt.", "r²SCAN": 1.51, "PBEsol": 1.43, "RPBE": 1.33, "optB86b-vdW": 1.35}, {"member": "Ni₃Si", "note": "In its lowest form the guest has taken a host atom's site, and pushed that atom out.", "r²SCAN": 2.03, "PBEsol": 1.98, "RPBE": 1.75, "optB86b-vdW": 1.85}, {"member": "ZrSi₂", "note": "In its lowest form the guest has taken a host atom's site, and pushed that atom out.", "r²SCAN": 1.06, "PBEsol": 1.09, "RPBE": 1.02, "optB86b-vdW": 1.05}, {"member": "NbSi₂", "note": "In its lowest form the guest has taken a host atom's site, and pushed that atom out.", "r²SCAN": 1.23, "PBEsol": 1.1, "RPBE": 1.12, "optB86b-vdW": 1.12}, {"member": "MoSi₂", "note": "In its lowest form the guest has taken a host atom's site, and pushed that atom out. A structure with a host atom further away lies about 0.2 eV lower, and isn't counted. Its own record lists a doubt.", "r²SCAN": 1.18, "PBEsol": 1.06, "RPBE": 1.11, "optB86b-vdW": 1.06}, {"member": "Mo₃Si", "note": "In its lowest form the guest has taken a host atom's site, and pushed that atom out. Its own record lists a doubt.", "r²SCAN": 2.01, "PBEsol": 1.98, "RPBE": 2.01, "optB86b-vdW": 1.99}, {"member": "CsCl-type RuSi", "note": "In its lowest form the guest has taken a host atom's site, and pushed that atom out. Its own record lists a doubt.", "r²SCAN": 3.03, "PBEsol": 2.69, "RPBE": 2.74, "optB86b-vdW": 2.68}, {"member": "RhSi", "note": "In its lowest form the guest has taken a host atom's site, and pushed that atom out.", "r²SCAN": 1.65, "PBEsol": 1.52, "RPBE": 1.63, "optB86b-vdW": 1.54}, {"member": "Pd₂Si", "note": "Its own record lists a doubt.", "r²SCAN": 3.8, "PBEsol": 4.07, "RPBE": 3.5, "optB86b-vdW": 3.81}, {"member": "TaSi₂", "note": "In its lowest form the guest has taken a host atom's site, and pushed that atom out.", "r²SCAN": 1.28, "PBEsol": 1.15, "RPBE": 1.16, "optB86b-vdW": 1.17}, {"member": "WSi₂", "note": "In its lowest form the guest has taken a host atom's site, and pushed that atom out. A structure with a host atom further away lies about 0.3 eV lower, and isn't counted. Its own record lists a doubt.", "r²SCAN": 1.19, "PBEsol": 1.08, "RPBE": 1.12, "optB86b-vdW": 1.06}, {"member": "IrSi", "note": "In its lowest form the guest has taken a host atom's site, and pushed that atom out.", "r²SCAN": 1.69, "PBEsol": 1.55, "RPBE": 1.6, "optB86b-vdW": 1.62}]}]}